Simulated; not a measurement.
{"material": "P2₁2₁2₁ ZnO₂H₂(001) on I4₁/a SrWO₄(101)", "family": "junctions of semiconductors and insulators", "design": {"substrate": "SrWO4", "film": "ZnO2H2", "fit": 1}, "method": "One abrupt interface between two stoichiometric slabs in vacuum, at 0 K, with the film strained to the substrate. Indices are on the axes of each space group's standard setting. Each crystal was relaxed beforehand in r²SCAN+rVV10 in VASP. The learned potential PET-MAD ranked its faces and endings, and with D3 chose the arrangement, and but for magnetic metals and some other magnets set the film's thinning and inner displacements and each slab's far face, which DFT holds as they are. r²SCAN+rVV10 in our DFT code (PAW, 480 eV, dipole correction) relaxed up to 6 Å on each side of the interface, and the same atoms of each slab alone, for up to three pairs of endings. The values are those of the pair with the highest work of separation less the cost of its two cuts, which is the potential's less what the bare slabs gain in DFT. Band edges are those of the unstrained bulk crystals in HSE06, plus any spin–orbit shift from r²SCAN in VASP, lined up by the atoms' potentials in each slab's middle, and followed to the interface along any field there.", "check_against_measurements": {"summary": "The valence offsets were compared with published measurements on 103 pairs, whatever face was measured, and the conduction offsets on 40, many of them derived from measured gaps. They were 0.91 and 0.93 eV off (root mean square). Half of the valence offsets were within 0.38 eV, but 19 missed by over 1 eV, and the worst by 3.9 eV. Sorted afterwards, those with a face that is said to be made neutral by a partly filled plane, or with a warning of a field, did no better than predicting no change, and those with a gap of over 6 eV were about 1.2 eV off. The work and the dipole are unchecked. About a fifth of the library was added after this comparison: most of its magnets, ordered alloys and semimetals, every crystal of over 24 atoms, and those with Pr, Nd or a noble gas.", "properties": {"valence offset": {"bar": "missed, with a mean error in a change of 0.92 eV, against a bar of 0.35 and 1.76 for predicting no change", "least_change_taken_as_resolved": "0.95 eV"}, "conduction offset": {"bar": "missed, with a mean error in a change of 0.70 eV, against a bar of 0.35 and 1.42 for predicting no change", "least_change_taken_as_resolved": "0.95 eV"}}}, "known_limit": "Our DFT code often warns that a k-mesh, which is shifted off Γ, lacks the crystal's symmetry. For 107 bulk crystals with that warning, the HSE06 gaps were within 0.1 eV of VASP's. Its effect on the slabs is untested.", "warnings": ["Nothing tests how far the two crystals would react in time, or whether this interface could be grown. Other faces, endings or oxygen contents can give very different values."], "caution": "Some of these results are doubtful; see the notes after them.", "substrate": {"formula": "SrWO4", "space_group": "I4_1/a", "lattice_lengths_A": [5.406, 5.406, 11.843], "face": "(101)", "cells_in_the_ending": 1, "outer_planes_before_relaxing": "SrO, O at 0.5 Å, O at 0.9 Å, WO at 1.4 Å", "on_the_relaxed_bare_face": "each element's outermost atom lies at a depth of 0.0 Å for O, 0.3 Å for Sr and 1.2 Å for W", "hse06_gap_eV": 5.95, "r2scan_rvv10_gap_without_spin_orbit_coupling_eV": 4.91, "spin_orbit_coupling_included": true, "bare_ionisation_energy_eV": 6.68, "bare_electron_affinity_eV": 0.73}, "film": {"formula": "ZnO2H2", "space_group": "P2_12_12_1", "lattice_lengths_A": [4.765, 5.058, 8.44], "face": "(001)", "cells_in_the_ending": 1, "outer_planes_before_relaxing": "O, ZnH at 0.5 Å, H at 0.7 Å, O at 1.2 Å", "on_the_relaxed_bare_face": "each element's outermost atom lies at a depth of 0.0 Å for O, 0.4 Å for H and 0.8 Å for Zn", "note": "The lattice lengths are the unstrained crystal's, and the bare levels the strained film's.", "hse06_gap_eV": 4.92, "r2scan_rvv10_gap_without_spin_orbit_coupling_eV": 3.35, "spin_orbit_coupling_included": true, "bare_ionisation_energy_eV": 8.65, "bare_electron_affinity_eV": 3.73}, "fit": "3 cells of ZnO₂H₂(001) on 2 of SrWO₄(101), with [1-10] along [11-1], in 70.4 Å² and 246 atoms; the film is strained by +1.4% and −4.0% in the plane and +1.9% along its normal", "values": {"valence_offset_eV": 0.06, "conduction_offset_eV": -0.97, "work_of_separation_J_per_m2": 0.83, "shortest_distance_across_A": 1.97, "interface_dipole_eV": 2.03, "alignment": "between types I and II, as the two valence edges are nearly level"}, "standard_errors": {"valence_offset_eV": 0.06, "conduction_offset_eV": 0.06, "interface_dipole_eV": 0.06}, "definitions": {"valence_offset_eV": "The film's valence edge less the substrate's.", "conduction_offset_eV": "The film's conduction edge less the substrate's.", "work_of_separation_J_per_m2": "The energy to part the interface into two relaxed slabs, with the film still strained.", "shortest_distance_across_A": "The shortest distance between an atom of the substrate and one of the film.", "interface_dipole_eV": "How far joining raises the film's levels against the substrate's, from where a common vacuum level puts them.", "standard_errors": "Rough allowances for tied endings, a field in a slab, charge in r²SCAN's bands or a semimetal's gap on the k-mesh. They aren't statistical, and leave out the method's own error."}, "search": ["the learned potential PET-MAD, with D3's dispersion, relaxed 32 placings, and has a work of separation of 0.83 J/m² for this one", "SrWO₄ ends, before relaxing and in one cell of its face, in SrO, O at 0.5 Å, O at 0.9 Å, WO at 1.4 Å", "ZnO₂H₂ ends, before relaxing and in one cell of its face, in O, ZnH at 0.5 Å, H at 0.7 Å, O at 1.2 Å", "ZnO₂H₂ is chiral, and the search may have laid it in either hand"], "other_endings": [], "bonding": "shortest distance across 1.97 Å (Zn–O, the film's atom first); contacts within 1.17 times their covalent radii and 0.7 Å of both atoms' shortest: Zn–O 2.8 per nm² at 1.97–2.02 Å, O–Sr 4.3 per nm² at 2.43–3.03 Å", "structure": {"cell_A": [[-2.703, 6.509, 0.0], [-8.109, -6.509, 0.0], [0.0, 0.0, 53.76]], "symbols": "Sr O O O W O O W O O O Sr Sr O O O W O O W O O O Sr Sr O O O W O O W O O O Sr Sr O O O W O O W O O O Sr Sr O O O W O O W O O O Sr Sr O O O W O O W O O O Sr Sr O O O W O O W O O O Sr Sr O O O W O O W O O O Sr O Zn H H O O H H Zn O O Zn H H O O H H Zn O O Zn H H O O H H Zn O O Zn H H O O H H Zn O O Zn H H O O H H Zn O O Zn H H O O H H Zn O O Zn H H O O H H Zn O O Zn H H O O H H Zn O O Zn H H O O H H Zn O O Zn H H O O H H Zn O O Zn H H O O H H Zn O O Zn H H O O H H Zn O O Zn H H O O H H Zn O O Zn H H O O H H Zn O O Zn H H O O H H Zn O", "substrate_atoms": 96, "positions_from_the_learned_potential_A": [[-2.64, 1.38, 6.98], [-6.47, -0.52, 6.69], [-2.05, 3.72, 7.1], [-7.4, -3.79, 7.61], [-2.7, 5.18, 7.86], [-9.43, -0.22, 8.17], [-1.26, 1.23, 8.97], [-8.1, -4.05, 9.21], [-6.23, -1.71, 9.41], [-8.89, -2.62, 9.94], [-4.09, 1.89, 10.29], [-8.11, -0.26, 10.41], [-2.7, 3.59, 11.64], [-1.27, 1.47, 11.76], [-10.04, -0.53, 12.13], [-7.33, -1.43, 12.54], [-8.11, -5.61, 12.87], [-4.13, 2.12, 13.17], [-9.38, -3.02, 13.81], [-8.11, -1.8, 14.1], [-0.78, 0.53, 14.44], [-8.89, -0.37, 14.85], [-6.84, -2.37, 15.22], [-2.7, 2.02, 15.33], [-2.7, 5.83, 16.56], [-9.38, -2.79, 16.67], [-4.63, 1.71, 17.04], [-1.93, 0.82, 17.45], [-8.11, -3.37, 17.79], [-6.84, -2.15, 18.09], [-9.38, -0.77, 18.72], [-2.7, 0.45, 19.02], [-8.89, -3.74, 19.36], [-3.48, 1.88, 19.77], [-6.84, -0.12, 20.14], [-2.7, 4.26, 20.25], [-8.13, -4.93, 21.46], [-9.4, -0.52, 21.55], [-7.33, -2.54, 21.93], [-1.94, 3.02, 22.44], [-8.11, -1.1, 22.65], [-1.52, 0.18, 23.04], [-4.03, 1.59, 23.8], [-2.71, 2.77, 24.02], [-8.91, -1.46, 24.17], [-3.49, 4.23, 24.6], [-1.54, 2.29, 25.36], [-5.37, -0.15, 25.09], [-8.05, 1.38, 6.98], [-1.06, -0.52, 6.69], [-4.75, -2.79, 7.1], [-4.7, 2.72, 7.61], [-5.41, -1.33, 7.86], [-4.02, -0.22, 8.17], [-6.67, 1.23, 8.97], [-5.39, 2.46, 9.21], [-3.53, 4.8, 9.41], [-3.49, -2.62, 9.94], [-6.79, -4.62, 10.29], [-2.7, -0.26, 10.41], [-5.41, -2.92, 11.64], [-6.68, 1.47, 11.76], [-4.63, -0.53, 12.13], [-1.93, -1.43, 12.54], [-5.41, 0.9, 12.87], [-6.84, -4.39, 13.17], [-3.98, -3.02, 13.81], [-2.7, -1.8, 14.1], [-6.18, 0.53, 14.44], [-3.48, -0.37, 14.85], [-4.13, 4.14, 15.22], [-8.11, 2.02, 15.33], [-5.41, -0.67, 16.56], [-3.98, -2.79, 16.67], [-7.33, -4.8, 17.04], [-7.33, 0.82, 17.45], [-5.41, 3.14, 17.79], [-4.13, 4.36, 18.09], [-3.98, -0.77, 18.72], [-8.11, 0.45, 19.02], [-6.18, 2.77, 19.36], [-6.18, -4.63, 19.77], [-1.44, -0.12, 20.15], [-5.4, -2.26, 20.26], [-5.39, 1.58, 21.49], [-4.02, -0.55, 21.63], [-4.63, 3.98, 21.91], [-4.62, -3.55, 22.46], [-2.71, -1.13, 22.7], [-6.85, 0.12, 23.02], [-6.82, -5.0, 23.68], [-5.44, -3.91, 24.0], [-3.5, -1.56, 24.22], [-6.16, -2.48, 24.72], [-7.13, 1.8, 25.29], [-0.08, 0.02, 25.04], [-1.25, 1.41, 47.07], [-7.78, -4.83, 46.18], [-2.15, 2.34, 46.3], [-7.84, -1.65, 46.85], [-2.63, 2.95, 45.64], [-7.8, -3.12, 45.28], [-3.26, 1.81, 44.62], [-7.01, -3.07, 44.7], [-9.46, -2.8, 44.34], [-9.98, -0.96, 43.95], [-1.51, 2.85, 42.59], [-3.22, 1.96, 42.22], [-8.57, -4.88, 41.97], [-9.5, -2.96, 41.9], [-8.08, -5.5, 41.38], [-9.23, -1.63, 40.91], [-7.37, -4.36, 40.37], [-9.98, -1.6, 40.27], [-7.52, -1.88, 40.03], [-7.03, -3.74, 39.67], [-1.08, 1.15, 38.29], [-7.46, -4.47, 37.93], [-2.1, 2.36, 37.66], [-7.48, -1.73, 37.61], [-2.6, 3.0, 37.09], [-7.76, -3.05, 36.62], [-3.3, 1.85, 36.06], [-7.01, -3.08, 35.98], [-9.46, -2.81, 35.73], [-9.95, -0.95, 35.36], [-1.49, 2.84, 33.98], [-3.22, 1.97, 33.62], [-8.58, -4.86, 33.36], [-9.5, -2.96, 33.3], [-8.08, -5.5, 32.78], [-9.23, -1.63, 32.31], [-7.41, -4.34, 31.63], [-10.01, -1.64, 31.7], [-7.54, -1.86, 31.4], [-7.03, -3.71, 30.97], [-0.83, 1.01, 29.63], [-7.32, -4.5, 29.19], [-1.95, 2.14, 28.89], [-7.43, -1.7, 28.95], [-2.42, 2.82, 28.35], [-7.6, -3.11, 27.8], [-2.94, 1.19, 26.79], [-6.88, -3.02, 27.16], [-9.37, -2.98, 26.92], [-9.78, -1.1, 26.88], [-5.76, 3.58, 47.07], [-4.17, 3.85, 46.18], [-3.95, -2.0, 46.3], [-1.54, 0.52, 46.85], [-4.44, -1.39, 45.64], [-1.5, -0.95, 45.28], [-5.06, -2.53, 44.62], [-3.41, 5.61, 44.7], [-3.15, -0.63, 44.34], [-3.67, 1.21, 43.95], [-3.31, -1.49, 42.59], [-5.02, -2.37, 42.22], [-4.97, 3.8, 41.97], [-3.19, -0.79, 41.9], [-4.48, 3.17, 41.38], [-2.92, 0.54, 40.91], [-3.76, 4.32, 40.37], [-3.67, 0.57, 40.27], [-1.21, 0.29, 40.03], [-3.42, 4.94, 39.67], [-5.58, 3.32, 38.29], [-3.86, 4.21, 37.93], [-3.9, -1.98, 37.66], [-1.18, 0.44, 37.61], [-4.4, -1.34, 37.09], [-1.46, -0.88, 36.62], [-5.1, -2.49, 36.06], [-3.41, 5.6, 35.98], [-3.16, -0.64, 35.73], [-3.64, 1.22, 35.36], [-3.29, -1.5, 33.98], [-5.02, -2.37, 33.62], [-4.97, 3.82, 33.36], [-3.19, -0.79, 33.3], [-4.48, 3.17, 32.78], [-2.92, 0.54, 32.31], [-3.77, 4.3, 31.74], [-3.71, 0.52, 31.71], [-1.22, 0.27, 31.4], [-3.38, 4.9, 31.06], [-5.34, 3.15, 29.7], [-3.58, 3.97, 29.35], [-3.61, -1.76, 29.8], [-0.98, 0.25, 29.01], [-3.8, -0.91, 29.38], [-3.93, 5.39, 28.04], [-4.92, -2.29, 28.13], [-3.07, 5.38, 27.51], [-3.07, -1.13, 27.56], [-3.54, 0.46, 26.6], [-7.56, -0.75, 47.07], [-5.97, -0.49, 46.18], [-8.45, 0.17, 46.3], [-6.04, 2.69, 46.85], [-8.94, 0.78, 45.64], [-6.0, 1.22, 45.28], [-9.57, -0.36, 44.62], [-5.21, 1.27, 44.7], [-7.66, 1.54, 44.34], [-5.48, -3.13, 43.95], [-7.82, 0.68, 42.59], [-9.53, -0.21, 42.22], [-6.77, -0.54, 41.97], [-7.7, 1.38, 41.9], [-6.28, -1.16, 41.38], [-7.42, 2.71, 40.91], [-5.57, -0.02, 40.37], [-5.47, -3.77, 40.27], [-5.72, 2.46, 40.03], [-5.23, 0.6, 39.67], [-7.38, -1.02, 38.29], [-5.66, -0.13, 37.93], [-8.41, 0.19, 37.66], [-5.68, 2.6, 37.61], [-8.9, 0.83, 37.09], [-5.96, 1.29, 36.62], [-9.61, -0.32, 36.06], [-5.21, 1.26, 35.98], [-7.66, 1.53, 35.73], [-5.44, -3.12, 35.36], [-7.8, 0.67, 33.98], [-9.52, -0.2, 33.62], [-6.78, -0.52, 33.36], [-7.7, 1.38, 33.3], [-6.28, -1.16, 32.78], [-7.42, 2.71, 32.31], [-5.66, -0.0, 31.89], [-5.49, -3.8, 31.69], [-5.72, 2.48, 31.47], [-5.31, 0.64, 31.23], [-7.29, -1.02, 29.65], [-5.55, -0.14, 29.49], [-8.11, 0.46, 28.86], [-5.45, 2.43, 29.05], [-8.55, 1.12, 28.29], [-5.69, 1.04, 27.92], [-9.22, -0.54, 27.43], [-4.8, 1.01, 27.47], [-7.19, 2.07, 27.23], [-4.55, -2.49, 27.26]], "relaxed_positions_A": [[-2.64, 1.38, 6.98], [-6.47, -0.52, 6.69], [-2.05, 3.72, 7.1], [-7.4, -3.79, 7.61], [-2.7, 5.18, 7.86], [-9.43, -0.22, 8.17], [-1.26, 1.23, 8.97], [-8.1, -4.05, 9.21], [-6.23, -1.71, 9.41], [-8.89, -2.62, 9.94], [-4.09, 1.89, 10.29], [-8.11, -0.26, 10.41], [-2.7, 3.59, 11.64], [-1.27, 1.47, 11.76], [-10.04, -0.53, 12.13], [-7.33, -1.43, 12.54], [-8.11, -5.61, 12.87], [-4.13, 2.12, 13.17], [-9.38, -3.02, 13.81], [-8.11, -1.8, 14.1], [-0.78, 0.53, 14.44], [-8.89, -0.37, 14.85], [-6.84, -2.37, 15.22], [-2.7, 2.02, 15.33], [-2.7, 5.83, 16.56], [-9.38, -2.79, 16.67], [-4.63, 1.71, 17.04], [-1.93, 0.82, 17.45], [-8.11, -3.37, 17.79], [-6.84, -2.15, 18.09], [-9.38, -0.77, 18.72], [-2.7, 0.45, 19.02], [-8.89, -3.74, 19.36], [-3.48, 1.88, 19.77], [-6.84, -0.13, 20.14], [-2.7, 4.26, 20.25], [-8.13, -4.93, 21.46], [-9.4, -0.51, 21.55], [-7.34, -2.54, 21.92], [-1.94, 3.02, 22.42], [-8.12, -1.11, 22.65], [-1.52, 0.18, 23.04], [-4.04, 1.59, 23.79], [-2.72, 2.78, 24.01], [-8.93, -1.48, 24.16], [-3.51, 4.25, 24.57], [-1.55, 2.29, 25.33], [-5.38, -0.13, 25.1], [-8.05, 1.38, 6.98], [-1.06, -0.52, 6.69], [-4.75, -2.79, 7.1], [-4.7, 2.72, 7.61], [-5.41, -1.33, 7.86], [-4.02, -0.22, 8.17], [-6.67, 1.23, 8.97], [-5.39, 2.46, 9.21], [-3.53, 4.8, 9.41], [-3.49, -2.62, 9.94], [-6.79, -4.62, 10.29], [-2.7, -0.26, 10.41], [-5.41, -2.92, 11.64], [-6.68, 1.47, 11.76], [-4.63, -0.53, 12.13], [-1.93, -1.43, 12.54], [-5.41, 0.9, 12.87], [-6.84, -4.39, 13.17], [-3.98, -3.02, 13.81], [-2.7, -1.8, 14.1], [-6.18, 0.53, 14.44], [-3.48, -0.37, 14.85], [-4.13, 4.14, 15.22], [-8.11, 2.02, 15.33], [-5.41, -0.67, 16.56], [-3.98, -2.79, 16.67], [-7.33, -4.8, 17.04], [-7.33, 0.82, 17.45], [-5.41, 3.14, 17.79], [-4.13, 4.36, 18.09], [-3.98, -0.77, 18.72], [-8.11, 0.45, 19.02], [-6.18, 2.77, 19.36], [-6.18, -4.63, 19.77], [-1.45, -0.13, 20.15], [-5.4, -2.26, 20.27], [-5.39, 1.58, 21.5], [-4.02, -0.54, 21.63], [-4.64, 3.98, 21.91], [-4.62, -3.54, 22.45], [-2.72, -1.13, 22.71], [-6.86, 0.13, 23.03], [-6.82, -4.99, 23.68], [-5.45, -3.89, 23.99], [-3.51, -1.55, 24.22], [-6.18, -2.46, 24.7], [-7.13, 1.83, 25.28], [-0.1, 0.04, 25.05], [-1.24, 1.43, 47.05], [-7.76, -4.81, 46.16], [-2.13, 2.35, 46.28], [-7.83, -1.63, 46.83], [-2.62, 2.97, 45.62], [-7.79, -3.1, 45.26], [-3.24, 1.83, 44.61], [-6.99, -3.05, 44.68], [-9.44, -2.78, 44.32], [-9.97, -0.94, 43.93], [-1.49, 2.87, 42.57], [-3.2, 1.98, 42.2], [-8.56, -4.86, 41.95], [-9.49, -2.94, 41.88], [-8.07, -5.49, 41.36], [-9.21, -1.61, 40.89], [-7.35, -4.34, 40.35], [-9.96, -1.58, 40.26], [-7.51, -1.86, 40.01], [-7.01, -3.72, 39.65], [-1.06, 1.17, 38.27], [-7.45, -4.45, 37.91], [-2.08, 2.38, 37.65], [-7.47, -1.72, 37.59], [-2.58, 3.02, 37.07], [-7.75, -3.03, 36.6], [-3.28, 1.86, 36.04], [-7.0, -3.06, 35.96], [-9.45, -2.79, 35.71], [-9.93, -0.93, 35.35], [-1.48, 2.86, 33.96], [-3.2, 1.98, 33.6], [-8.56, -4.84, 33.34], [-9.49, -2.94, 33.28], [-8.07, -5.49, 32.76], [-9.21, -1.61, 32.29], [-7.39, -4.33, 31.61], [-10.0, -1.62, 31.69], [-7.52, -1.86, 31.4], [-7.01, -3.7, 30.95], [-0.81, 1.01, 29.6], [-7.3, -4.5, 29.18], [-1.93, 2.15, 28.86], [-7.43, -1.72, 28.93], [-2.4, 2.83, 28.31], [-7.58, -3.15, 27.74], [-2.92, 1.21, 26.79], [-6.84, -3.0, 27.14], [-9.34, -2.97, 26.89], [-9.75, -1.08, 26.86], [-5.74, 3.6, 47.05], [-4.16, 3.87, 46.16], [-3.93, -1.99, 46.28], [-1.52, 0.54, 46.83], [-4.42, -1.37, 45.62], [-1.48, -0.94, 45.26], [-5.05, -2.51, 44.61], [-3.39, 5.63, 44.68], [-3.14, -0.61, 44.32], [-3.66, 1.23, 43.93], [-3.29, -1.47, 42.57], [-5.01, -2.36, 42.2], [-4.95, 3.82, 41.95], [-3.18, -0.77, 41.88], [-4.46, 3.19, 41.36], [-2.9, 0.56, 40.89], [-3.75, 4.34, 40.35], [-3.65, 0.59, 40.26], [-1.2, 0.31, 40.01], [-3.41, 4.96, 39.65], [-5.56, 3.34, 38.27], [-3.84, 4.22, 37.91], [-3.89, -1.96, 37.65], [-1.16, 0.45, 37.59], [-4.38, -1.32, 37.07], [-1.44, -0.86, 36.6], [-5.09, -2.48, 36.04], [-3.39, 5.62, 35.96], [-3.14, -0.62, 35.71], [-3.63, 1.24, 35.35], [-3.28, -1.48, 33.96], [-5.0, -2.36, 33.6], [-4.96, 3.84, 33.34], [-3.18, -0.77, 33.28], [-4.46, 3.19, 32.76], [-2.9, 0.56, 32.29], [-3.76, 4.31, 31.71], [-3.69, 0.54, 31.7], [-1.2, 0.28, 31.39], [-3.37, 4.91, 31.03], [-5.32, 3.15, 29.67], [-3.57, 3.98, 29.32], [-3.59, -1.79, 29.76], [-0.97, 0.25, 28.99], [-3.79, -0.93, 29.36], [-3.92, 5.39, 27.99], [-4.9, -2.27, 28.12], [-3.06, 5.38, 27.48], [-3.07, -1.12, 27.54], [-3.53, 0.49, 26.58], [-7.54, -0.74, 47.05], [-5.96, -0.47, 46.16], [-8.44, 0.18, 46.28], [-6.03, 2.71, 46.83], [-8.93, 0.8, 45.62], [-5.99, 1.23, 45.26], [-9.55, -0.34, 44.61], [-5.19, 1.29, 44.68], [-7.64, 1.56, 44.32], [-5.46, -3.11, 43.93], [-7.8, 0.7, 42.57], [-9.51, -0.19, 42.2], [-6.75, -0.52, 41.95], [-7.68, 1.4, 41.88], [-6.27, -1.15, 41.36], [-7.41, 2.73, 40.89], [-5.55, -0.0, 40.35], [-5.46, -3.75, 40.26], [-5.7, 2.48, 40.01], [-5.21, 0.62, 39.65], [-7.37, -1.0, 38.27], [-5.65, -0.11, 37.91], [-8.39, 0.21, 37.65], [-5.67, 2.62, 37.59], [-8.89, 0.85, 37.07], [-5.95, 1.31, 36.6], [-9.59, -0.31, 36.04], [-5.19, 1.28, 35.96], [-7.65, 1.55, 35.71], [-5.43, -3.1, 35.35], [-7.78, 0.69, 33.96], [-9.51, -0.19, 33.6], [-6.76, -0.5, 33.34], [-7.68, 1.4, 33.28], [-6.27, -1.15, 32.76], [-7.41, 2.73, 32.29], [-5.64, 0.01, 31.86], [-5.48, -3.78, 31.68], [-5.7, 2.49, 31.45], [-5.3, 0.65, 31.19], [-7.28, -1.03, 29.62], [-5.54, -0.15, 29.47], [-8.07, 0.45, 28.85], [-5.43, 2.41, 29.03], [-8.5, 1.14, 28.3], [-5.69, 1.02, 27.89], [-9.2, -0.52, 27.43], [-4.79, 1.01, 27.45], [-7.17, 2.1, 27.23], [-4.56, -2.47, 27.24]], "largest_force_eV_per_A": 0.064}, "notes_on_the_results": {"warnings": ["The slab of ZnO₂H₂ carries a field, by which its levels are put 0.42 eV lower at the interface than in its middle. The values are less sure for that."]}, "run_times": ["structure search with the learned potential PET-MAD and D3 (246 atoms): 1,323 s on 16 vCPUs (AMD EPYC).", "r²SCAN+rVV10 potentials and edges of a bulk crystal in our DFT code, 2 runs (12 to 20 atoms): 6 to 7 s each on 16 vCPUs (AMD EPYC).", "HSE06 band edges of a bulk crystal in our DFT code, 2 runs (12 to 20 atoms): 15 to 19 s each on 16 vCPUs (AMD EPYC, Intel Xeon).", "r²SCAN+rVV10 relaxation of a slab in our DFT code, 3 runs (96 to 246 atoms): 114 to 982 s each on 16 vCPUs (AMD EPYC).", "r²SCAN+rVV10 single point of a slab in our DFT code, 3 runs (96 to 246 atoms): 55 to 186 s each on 16 vCPUs (AMD EPYC)."]}